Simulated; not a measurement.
{"formula": "FrKAuSb", "space_group": "P2_1/m", "property": "band gap", "method": {"name": "HSE06, without phonons or spin–orbit coupling, but for the values that name the coupling", "program": "dft", "known_error": "In our tests on 27 semiconductors to which it gave under 1 eV, HSE06 missed the measured gap by 0.2 eV on average."}, "notes": ["The change that spin–orbit coupling makes to the gap is from HSE06 made self-consistent with it.", "Coordinates of k are in the reciprocal axes of the conventional cell.", "The remaining notes are on the crystal's structure and ground state.", "Nearly all the compounds of Fr from which the hull is built are copies of like elements' compounds, so a missing competing phase is likelier than usual."], "structure": {"cell": {"a": 6.283, "b": 6.781, "c": 7.554, "beta": 111.19}, "sites": [["Fr", "2e", 0.4411, 0.25, 0.8501], ["K", "2e", 0.7961, 0.25, 0.5424], ["Au", "2a", 0, 0, 0], ["Sb", "2e", 0.1843, 0.25, 0.2847]], "relaxed_in": "r²SCAN+rVV10", "starting_structure": "a guess, made by putting other elements into another crystal's structure, with its cell estimated from like compounds, by learned potentials and a fit to DFT's volumes"}, "values": {"band_gap_eV": 0.99, "gap_type": "indirect", "valence_top_at": "zone-boundary point k = (0, 0, 0.5)", "conduction_bottom_at": "Γ", "least_direct_gap_eV": 1.17, "least_direct_gap_at": "zone-boundary point k = (0, 0, 0.5)", "band_gap_with_spin_orbit_eV": 0.95, "least_direct_gap_with_spin_orbit_eV": 1.1}, "ground_state": {"method": "r²SCAN+rVV10", "program": "dft", "energy_above_hull_meV_per_atom": 0, "band_gap_eV": 0.76, "band_gap_with_spin_orbit_eV": 0.72, "magnetic_order": "none"}, "run_times": {"this_property": ["HSE06 single point with band energies (8 atoms, 48 k-points, bands at 2 k-points): 14 s on 32 vCPUs (Intel Xeon).", "HSE06 single point with band energies (8 atoms, 20 k-points, bands at 1 k-point): 14 s on 16 vCPUs (Intel Xeon).", "HSE06+SOC single point with band energies (8 atoms, 20 k-points, bands at 1 k-point): 4.8 min on 32 vCPUs (Intel Xeon).", "Together these used 2.8 vCPU-hours."]}}